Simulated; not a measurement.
{"material": "Pca2₁ ZrO₂(100) on I4₁/a ZrGeO₄(001)", "family": "junctions of semiconductors and insulators", "design": {"substrate": "ZrGeO4", "film": "ZrO2 Pca2_1", "fit": 1}, "method": "One abrupt interface between two stoichiometric slabs in vacuum, at 0 K, with the film strained to the substrate. Indices are on the axes of each space group's standard setting. Each crystal was relaxed beforehand in r²SCAN+rVV10 in VASP. The learned potential PET-MAD ranked its faces and endings, and with D3 chose the arrangement, and but for magnetic metals and some other magnets set the film's thinning and inner displacements and each slab's far face, which DFT holds as they are. r²SCAN+rVV10 in our DFT code (PAW, 480 eV, dipole correction) relaxed up to 6 Å on each side of the interface, and the same atoms of each slab alone, for up to three pairs of endings. The values are those of the pair with the highest work of separation less the cost of its two cuts, which is the potential's less what the bare slabs gain in DFT. Band edges are those of the unstrained bulk crystals in HSE06, plus any spin–orbit shift from r²SCAN in VASP, lined up by the atoms' potentials in each slab's middle, and followed to the interface along any field there.", "check_against_measurements": {"summary": "The valence offsets were compared with published measurements on 103 pairs, whatever face was measured, and the conduction offsets on 40, many of them derived from measured gaps. They were 0.91 and 0.93 eV off (root mean square). Half of the valence offsets were within 0.38 eV, but 19 missed by over 1 eV, and the worst by 3.9 eV. Sorted afterwards, those with a face that is said to be made neutral by a partly filled plane, or with a warning of a field, did no better than predicting no change, and those with a gap of over 6 eV were about 1.2 eV off. The work and the dipole are unchecked. About a fifth of the library was added after this comparison: most of its magnets, ordered alloys and semimetals, every crystal of over 24 atoms, and those with Pr, Nd or a noble gas.", "properties": {"valence offset": {"bar": "missed, with a mean error in a change of 0.92 eV, against a bar of 0.35 and 1.76 for predicting no change", "least_change_taken_as_resolved": "0.95 eV"}, "conduction offset": {"bar": "missed, with a mean error in a change of 0.70 eV, against a bar of 0.35 and 1.42 for predicting no change", "least_change_taken_as_resolved": "0.95 eV"}}}, "known_limit": "Our DFT code often warns that a k-mesh, which is shifted off Γ, lacks the crystal's symmetry. For 107 bulk crystals with that warning, the HSE06 gaps were within 0.1 eV of VASP's. Its effect on the slabs is untested.", "warnings": ["Nothing tests how far the two crystals would react in time, or whether this interface could be grown. Other faces, endings or oxygen contents can give very different values."], "caution": "Some of these results are doubtful; see the notes after them.", "substrate": {"formula": "ZrGeO4", "space_group": "I4_1/a", "lattice_lengths_A": [4.869, 4.869, 10.553], "face": "(001)", "cells_in_the_ending": 1, "outer_planes_before_relaxing": "O₂, ZrGe at 0.9 Å, O₂ at 1.7 Å, O₂ at 2.6 Å", "on_the_relaxed_bare_face": "each element's outermost atom lies at a depth of 0.0 Å for O, 0.7 Å for Ge and 1.0 Å for Zr", "hse06_gap_eV": 5.82, "r2scan_rvv10_gap_without_spin_orbit_coupling_eV": 4.63, "spin_orbit_coupling_included": true, "bare_ionisation_energy_eV": 8.81, "bare_electron_affinity_eV": 2.99}, "film": {"formula": "ZrO2", "space_group": "Pca2_1", "lattice_lengths_A": [5.272, 5.064, 5.085], "face": "(100)", "cells_in_the_ending": 1, "outer_planes_before_relaxing": "O, O at 0.5 Å, Zr at 1.1 Å, Zr at 1.4 Å (the cut goes through a plane of O₂, and leaves it partly filled, with O)", "on_the_relaxed_bare_face": "each element's outermost atom lies at a depth of 0.0 Å for O and 1.0 Å for Zr", "note": "The lattice lengths are the unstrained crystal's, and the bare levels the strained film's.", "hse06_gap_eV": 5.5, "r2scan_rvv10_gap_without_spin_orbit_coupling_eV": 4.39, "spin_orbit_coupling_included": true, "bare_ionisation_energy_eV": 8.59, "bare_electron_affinity_eV": 3.09}, "fit": "1 cell of ZrO₂(100) on 1 of ZrGeO₄(001), with [010] along [100], in 23.7 Å² and 84 atoms; the film is strained by −3.9% and −4.3% in the plane and +3.2% along its normal", "values": {"valence_offset_eV": 0.28, "conduction_offset_eV": -0.04, "work_of_separation_J_per_m2": 3.08, "shortest_distance_across_A": 2.14, "interface_dipole_eV": 0.06, "alignment": "between types I and II, as the two conduction edges are nearly level"}, "standard_errors": {}, "definitions": {"valence_offset_eV": "The film's valence edge less the substrate's.", "conduction_offset_eV": "The film's conduction edge less the substrate's.", "work_of_separation_J_per_m2": "The energy to part the interface into two relaxed slabs, with the film still strained.", "shortest_distance_across_A": "The shortest distance between an atom of the substrate and one of the film.", "interface_dipole_eV": "How far joining raises the film's levels against the substrate's, from where a common vacuum level puts them."}, "search": ["the learned potential PET-MAD, with D3's dispersion, relaxed 32 placings, and has a work of separation of 3.06 J/m² for this one", "ZrGeO₄ ends, before relaxing and in one cell of its face, in O₂, ZrGe at 0.9 Å, O₂ at 1.7 Å, O₂ at 2.6 Å", "ZrO₂ ends, before relaxing and in one cell of its face, in O, O at 0.5 Å, Zr at 1.1 Å, Zr at 1.4 Å (the cut goes through a plane of O₂, and leaves it partly filled, with O)"], "other_endings": [], "bonding": "shortest distance across 2.14 Å (O–Zr, the film's atom first); contacts within 1.17 times their covalent radii and 0.7 Å of both atoms' shortest: O–Zr 8.4 per nm² at 2.14–2.24 Å, Zr–O 12.7 per nm² at 2.19–2.45 Å", "structure": {"cell_A": [[4.869, 0.0, 0.0], [0.0, 4.869, 0.0], [0.0, 0.0, 50.4]], "symbols": "O O Zr Ge O O O O Zr Ge O O O O Zr Ge O O O O Zr Ge O O O O Zr Ge O O O O Zr Ge O O O O Zr Ge O O O O Zr Zr O O O O Zr Zr O O O O Zr Zr O O O O Zr Zr O O O O Zr Zr O O O O Zr Zr O O O O Zr Zr O O", "substrate_atoms": 42, "positions_from_the_learned_potential_A": [[3.82, 3.63, 6.77], [1.04, 1.23, 6.77], [2.43, 2.43, 7.73], [4.87, 4.87, 7.5], [3.62, 0.88, 8.44], [1.25, 3.98, 8.44], [1.32, 1.59, 9.47], [3.55, 3.28, 9.47], [2.43, 4.87, 10.29], [4.87, 2.43, 10.3], [0.84, 3.74, 11.15], [4.03, 1.13, 11.15], [1.59, 1.14, 12.07], [3.27, 3.73, 12.07], [0.0, 0.0, 12.94], [2.43, 2.43, 12.94], [1.14, 3.27, 13.8], [3.73, 1.59, 13.8], [3.73, 4.03, 14.71], [1.14, 0.84, 14.71], [0.0, 2.43, 15.57], [2.43, 0.0, 15.57], [3.27, 1.3, 16.44], [1.59, 3.57, 16.44], [4.03, 3.57, 17.35], [0.84, 1.3, 17.35], [2.43, 2.43, 18.21], [0.0, 0.0, 18.21], [3.57, 0.84, 19.08], [1.3, 4.03, 19.08], [1.29, 1.6, 19.99], [3.57, 3.27, 19.97], [2.43, 4.87, 20.84], [4.86, 2.44, 20.85], [0.83, 3.76, 21.68], [4.03, 1.17, 21.76], [1.61, 1.11, 22.62], [3.3, 3.69, 22.57], [4.87, 0.0, 23.48], [2.46, 2.43, 23.45], [1.13, 3.26, 24.24], [3.53, 1.5, 24.52], [3.75, 1.39, 43.63], [1.39, 3.57, 43.42], [2.59, 0.13, 42.65], [0.04, 2.51, 42.41], [1.05, 0.9, 41.75], [3.6, 3.79, 41.41], [3.59, 1.36, 40.95], [1.0, 3.25, 40.52], [0.03, 0.14, 39.95], [2.64, 2.57, 39.6], [1.72, 0.74, 39.07], [3.99, 3.8, 38.54], [4.0, 1.37, 38.3], [1.74, 3.12, 37.72], [2.65, 0.15, 37.24], [0.01, 2.59, 36.87], [0.91, 0.69, 36.38], [3.52, 3.81, 35.76], [3.52, 1.38, 35.62], [0.91, 3.12, 35.01], [0.01, 0.16, 34.52], [2.64, 2.59, 34.15], [1.75, 0.69, 33.66], [4.0, 3.81, 33.04], [4.0, 1.37, 32.9], [1.74, 3.12, 32.28], [2.65, 0.15, 31.8], [0.01, 2.59, 31.43], [0.91, 0.69, 30.94], [3.52, 3.81, 30.35], [3.53, 1.37, 30.17], [0.92, 3.14, 29.58], [4.87, 0.15, 29.07], [2.64, 2.59, 28.72], [1.7, 0.73, 28.2], [3.98, 3.8, 27.68], [3.97, 1.36, 27.39], [1.73, 3.18, 26.87], [2.6, 0.15, 26.33], [0.04, 2.58, 26.0], [0.97, 0.81, 25.33], [3.77, 3.97, 25.08]], "relaxed_positions_A": [[3.82, 3.63, 6.77], [1.04, 1.23, 6.77], [2.43, 2.43, 7.73], [4.87, 4.87, 7.5], [3.62, 0.88, 8.44], [1.25, 3.98, 8.44], [1.32, 1.59, 9.47], [3.55, 3.28, 9.47], [2.43, 4.87, 10.29], [4.87, 2.43, 10.3], [0.84, 3.74, 11.15], [4.03, 1.13, 11.15], [1.59, 1.14, 12.07], [3.27, 3.73, 12.07], [0.0, 0.0, 12.94], [2.43, 2.43, 12.94], [1.14, 3.27, 13.8], [3.73, 1.59, 13.8], [3.73, 4.03, 14.71], [1.14, 0.84, 14.71], [0.0, 2.43, 15.57], [2.43, 0.0, 15.57], [3.27, 1.3, 16.44], [1.59, 3.57, 16.44], [4.03, 3.57, 17.35], [0.84, 1.3, 17.35], [2.43, 2.43, 18.21], [0.0, 0.0, 18.21], [3.57, 0.84, 19.08], [1.3, 4.03, 19.08], [1.28, 1.59, 19.99], [3.57, 3.27, 19.97], [2.43, 4.87, 20.85], [4.86, 2.45, 20.86], [0.84, 3.75, 21.68], [4.02, 1.17, 21.77], [1.61, 1.12, 22.63], [3.31, 3.69, 22.57], [4.86, 0.01, 23.49], [2.46, 2.43, 23.46], [1.13, 3.26, 24.24], [3.53, 1.5, 24.53], [3.75, 1.39, 43.65], [1.38, 3.57, 43.44], [2.59, 0.13, 42.67], [0.04, 2.5, 42.43], [1.05, 0.9, 41.76], [3.6, 3.79, 41.43], [3.58, 1.35, 40.97], [1.0, 3.25, 40.54], [0.03, 0.14, 39.97], [2.64, 2.56, 39.62], [1.72, 0.74, 39.09], [3.98, 3.8, 38.56], [4.0, 1.36, 38.32], [1.74, 3.12, 37.74], [2.64, 0.15, 37.25], [0.01, 2.58, 36.89], [0.91, 0.68, 36.4], [3.52, 3.81, 35.78], [3.52, 1.38, 35.64], [0.91, 3.12, 35.02], [0.01, 0.15, 34.54], [2.64, 2.58, 34.17], [1.74, 0.68, 33.68], [4.0, 3.8, 33.06], [4.0, 1.37, 32.92], [1.74, 3.12, 32.3], [2.64, 0.15, 31.81], [0.01, 2.58, 31.45], [0.91, 0.68, 30.96], [3.52, 3.81, 30.36], [3.52, 1.37, 30.18], [0.91, 3.12, 29.58], [4.87, 0.15, 29.09], [2.64, 2.59, 28.73], [1.71, 0.71, 28.21], [3.99, 3.8, 27.69], [3.97, 1.36, 27.4], [1.74, 3.17, 26.87], [2.6, 0.15, 26.34], [0.04, 2.58, 26.01], [0.97, 0.8, 25.35], [3.76, 3.96, 25.08]], "largest_force_eV_per_A": 0.061}, "notes_on_the_results": {"warnings": ["In the slab of ZrO₂, the elements' potentials have shifted from the bulk's by amounts that differ by 0.35 eV, and their mean places its edges.", "ZrO₂'s bare levels, and so the dipole, are those of its partly filled plane, and may be far from a real surface's. So may the line-up, where the crystals hardly bond."]}, "run_times": ["structure search with the learned potential PET-MAD and D3 (84 atoms): 171 s on 16 vCPUs (AMD EPYC).", "r²SCAN+rVV10 potentials and edges of a bulk crystal in our DFT code, 2 runs (12 atoms): 6 to 8 s each on 16 vCPUs (AMD EPYC, Intel Xeon).", "HSE06 band edges of a bulk crystal in our DFT code, 2 runs (12 atoms): 8 to 14 s each on 16 vCPUs (AMD EPYC).", "r²SCAN+rVV10 relaxation of a slab in our DFT code, 3 runs (42 to 84 atoms): 41 to 202 s each on 16 vCPUs (AMD EPYC).", "r²SCAN+rVV10 single point of a slab in our DFT code, 3 runs (42 to 84 atoms): 30 to 99 s each on 16 vCPUs (AMD EPYC)."]}